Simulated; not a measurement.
{"series": "Adsorption of RuO4 on β-Ga₂O₃(010)", "what_changes": "how the surface is ended", "about": "These values are gathered from the members' own records, and the series may have further members that aren't given here. A pair of members is compared in the methods that have both. The methods disagree on it if two put it in opposite orders, each by more than any stated margin, and it's otherwise too close to tell if one is within that margin. Signs are counted likewise. A percentage is null where the mean size is within the margin. Agreement between methods doesn't show that they're right.", "quantities": [{"quantity": "adsorption energy, in eV", "methods_and_checks": ["Plane-wave PAW DFT, with one adsorbate in a periodic slab's cell. A learned potential proposed the poses, r²SCAN+rVV10 relaxed the best, and the other functionals took its lowest structure, which they relaxed again on metals and left as it was elsewhere, so another form may be lower in them. Each value is for the lowest structure found in which the adsorbate stays whole, counted from the clean slab and the free adsorbate, and is negative for binding. A member that reacted in every start, or in effect in its lowest structure, is missing. Reactions weren't searched for and no barrier was calculated, so a member with no remark on a lower product may be only metastable too. Members can also differ in their cell, as each one's coverage shows, and unlike surfaces in their slab's thickness and in how fully they're ended."], "members": [{"member": "bare β-Ga₂O₃(010)", "note": "0.7 per nm²; O bonded to the surface's Ga at 1.91 Å; counted from a metastable form of the clean slab; its class is unchecked against measurements; its own record has a doubt", "r²SCAN+rVV10": -1.91, "rev-vdW-DF2": -1.44, "RPBE-D3": -1.17, "HSE06-D3": -1.45}, {"member": "fluorinated β-Ga₂O₃(010), with 2.9 terminal F and 8.7 bridging F per nm²", "note": "0.7 per nm²; O bonded to the surface's Ga at 2.01 Å; counted from a metastable form of the clean slab; its class is unchecked against measurements", "r²SCAN+rVV10": -1.19, "rev-vdW-DF2": -0.8, "RPBE-D3": -0.69, "HSE06-D3": -1.0, "ωB97M-V": -1.06}, {"member": "hydroxylated β-Ga₂O₃(010), with 5.8 terminal OH and 5.8 bridging OH per nm²", "note": "0.7 per nm²; O bonded to the surface's Ga at 2.19 Å, hydrogen-bonded; counted from a metastable form of the clean slab; its class is unchecked against measurements", "r²SCAN+rVV10": -0.78, "rev-vdW-DF2": -0.51, "RPBE-D3": -0.51, "HSE06-D3": -0.63, "ωB97M-V": -0.62}], "agreement": {"margin": 0.05, "all methods": {"on_each_member's_sign": {"agree": 3, "disagree": 0}, "on_each_pair's_order": {"agree": 3, "disagree": 0}}, "rev-vdW-DF2 against r²SCAN+rVV10": {"on_each_member's_sign": {"agree": 3, "disagree": 0}, "on_each_pair's_order": {"agree": 3, "disagree": 0}, "mean_difference": 0.377, "mean_absolute_difference_as_percent_of_the_mean_size": 29.1, "mean_absolute_difference_in_changes_between_members_as_percent_of_their_mean_size": 17.7}, "RPBE-D3 against r²SCAN+rVV10": {"on_each_member's_sign": {"agree": 3, "disagree": 0}, "on_each_pair's_order": {"agree": 3, "disagree": 0}, "mean_difference": 0.503, "mean_absolute_difference_as_percent_of_the_mean_size": 38.9, "mean_absolute_difference_in_changes_between_members_as_percent_of_their_mean_size": 41.6}, "HSE06-D3 against r²SCAN+rVV10": {"on_each_member's_sign": {"agree": 3, "disagree": 0}, "on_each_pair's_order": {"agree": 3, "disagree": 0}, "mean_difference": 0.267, "mean_absolute_difference_as_percent_of_the_mean_size": 20.6, "mean_absolute_difference_in_changes_between_members_as_percent_of_their_mean_size": 27.4}, "ωB97M-V against r²SCAN+rVV10": {"on_each_member's_sign": {"agree": 2, "disagree": 0}, "on_each_pair's_order": {"agree": 1, "disagree": 0}, "mean_difference": 0.145, "mean_absolute_difference_as_percent_of_the_mean_size": 14.7, "mean_absolute_difference_in_changes_between_members_as_percent_of_their_mean_size": 7.3}}}]}